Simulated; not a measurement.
{"formula": "Na2LuF6", "space_group": "P1", "property": "orbital make-up of the electronic states", "method": {"name": "r²SCAN, with Löwdin's projections of the states", "program": "our DFT code", "known_error": "In our tests on 61 crystals, our DFT code and VASP agreed within 0.05 eV on a centre and 1 point on a share nine times in ten, but another choice of orbitals often changes a share by 10 to 60% of itself, and typically moves a centre by 0.1 eV, or by 0.3 for an early metal's d and 0.7 for a metal's p."}, "notes": ["Our DFT code projects the states on free atoms' orbitals, made orthogonal by Löwdin's method, and our own script averages over energy, so counts and shares are approximate.", "A shell's centre is the mean energy of the middle 80% of its filled states, over all its element's atoms, and its marks are the means around their 10% and 90% points. Its count includes its share of the bonds, so a formally empty shell has one too.", "What a shell has below the lowest energy that is counted, as in the 2s bands of N, O and F, is left out, so its count can be short.", "Energies are from the valence-band top, and states are counted down to −12 eV. A shell may have gaps between its marks, so its centre is a mean and needn't be a level. Weight in a distant band can pull a mark far out, and the centre too.", "The shares of the highest filled and the lowest empty state are means over any states that are degenerate with them. Those within 0.3 eV can differ, since a flatter band nearby can outweigh that state.", "The rest of the states lies in shells that aren't named, such as most elements' outer s, or in no orbital, as between the atoms. Most metals' empty p shells aren't projected on, so their neighbours' counts and shares take in part of that weight.", "The d shell of Lu is wide enough to take in part of the neighbours' states, so its weight in the filled states can be too high.", "r²SCAN puts Lu's filled 4f levels too high, so their centre is too shallow, and their share of the highest filled states can be too high.", "These states are calculated without spin–orbit coupling, which would split Lu 4f.", "The remaining notes are on the crystal's structure and ground state.", "r²SCAN puts Lu's filled 4f levels above fluorine's 2p band, so a fluoride's gap can be too narrow in r²SCAN. In our tests two Lu fluorides' gaps lay 1.2 to 1.3 eV under those with Y in place of Lu, against 0.2 to 0.3 in HSE06.", "Where the moments lie on non-metals, the gap in r²SCAN can be far narrower than a hybrid functional's.", "r²SCAN can choose the wrong magnetic order, or give one to a crystal that really has none."], "caution": "The crystal's structure or ground state is in some doubt; see the notes after the results.", "structure": {"cell": {"a": 3.455, "b": 5.719, "c": 6.051, "alpha": 63.51, "beta": 87.04, "gamma": 86.36}, "sites": [["Na", "1a", 0, 0, 0], ["Na", "1a", 0.0267, 0.364, 0.2706], ["Lu", "1a", 0.4929, 0.6259, 0.6581], ["F", "1a", 0.0139, 0.3904, 0.6394], ["F", "1a", 0.4751, 0.6718, 0.2764], ["F", "1a", 0.4953, 0.2779, 0.0091], ["F", "1a", 0.5471, 0.0584, 0.5626], ["F", "1a", 0.9728, 0.9085, 0.4094], ["F", "1a", 0.9874, 0.6837, 0.873]], "relaxed_in": "r²SCAN", "starting_structure": "a guess, made by putting other elements into another crystal's structure, and relaxing or resizing it with learned potentials"}, "values": {"filled_shells": {"Lu 5d": {"electrons_per_atom": 1.0, "centre_eV": -2.58, "lower_mark_eV": -3.7, "upper_mark_eV": -1.1}, "Lu 4f": {"electrons_per_atom": 14.0, "centre_eV": -0.36, "lower_mark_eV": -1.1, "upper_mark_eV": -0.1}, "F 2p": {"electrons_per_atom": 5.6, "centre_eV": -1.75, "lower_mark_eV": -3.4, "upper_mark_eV": -0.3}}, "shares_within_0.3_eV_of_the_valence_band_top_percent": {"Lu 4f": 65, "F 2p": 34}, "shares_within_0.3_eV_of_the_conduction_band_bottom_percent": {"F 2p": 97, "Lu 4f": 1, "the rest": 1}, "shares_of_the_highest_filled_state_percent": {"Lu 4f": 62, "F 2p": 37}, "shares_of_the_lowest_empty_state_percent": {"F 2p": 95, "Lu 4f": 2, "the rest": 2}}, "ground_state": {"method": "r²SCAN", "program": "our DFT code", "energy_above_hull_meV_per_atom": 44, "magnetic_order": "antiferromagnetic", "kind_of_order_is_decided_in_this_method": false}, "notes_on_the_results": {"notes": ["The remaining notes are on the crystal's structure and ground state.", "The crystal's relaxation began in space group P321 with 9 atoms in the primitive cell, and didn't keep that symmetry.", "Against the structure on which the magnetic orders were first compared, the lowest one's relaxation strains the crystal by up to 6.1% and shifts atoms by up to 0.40 Å."]}, "run_times": {"this_property": ["Our DFT code, r²SCAN single point with density of states (36 atoms, 100 k-points, 432-point k-mesh for the density of states, spin-polarised): 15 min on 16 vCPUs (Intel Xeon)."]}}